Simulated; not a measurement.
{"series": "Adsorption of OHx on α-cristobalite SiO₂(101) with 4.9 Si–CH₃ per nm²", "what_changes": "the number of H", "about": "These values are gathered from the members' own records, and the series may have further members that aren't given here. A pair of members is compared in the methods that have both. The methods disagree on it if two put it in opposite orders, each by more than any stated margin, and it's otherwise too close to tell if one is within that margin. Signs are counted likewise. A percentage is null where the mean size is within the margin. Agreement between methods doesn't show that they're right.", "quantities": [{"quantity": "adsorption energy, in eV", "methods_and_checks": ["Plane-wave PAW DFT, with one adsorbate in a periodic slab's cell. A learned potential proposed the poses, r²SCAN+rVV10 relaxed the best, and the other functionals took its lowest structure, which they relaxed again on metals and left as it was elsewhere, so another form may be lower in them. Each value is for the lowest structure found in which the adsorbate stays whole, counted from the clean slab and the free adsorbate, and is negative for binding. A member that reacted in every start, or in effect in its lowest structure, is missing. Reactions weren't searched for and no barrier was calculated, so a member with no remark on a lower product may be only metastable too. Members can also differ in their cell, as each one's coverage shows, and unlike surfaces in their slab's thickness and in how fully they're ended."], "members": [{"member": "O", "note": "0.6 per nm²; no bond to the surface; the search also met a lower product of a reaction, at -5.37 eV in r²SCAN+rVV10; its class is unchecked against measurements", "r²SCAN+rVV10": -0.21, "rev-vdW-DF2": -0.21, "RPBE-D3": -0.14, "HSE06-D3": -0.08, "ωB97M-V": -0.14}, {"member": "OH", "note": "0.6 per nm²; hydrogen-bonded; the search also met a lower product of a reaction, at -2.10 eV in r²SCAN+rVV10; its class is unchecked against measurements", "r²SCAN+rVV10": -0.38, "rev-vdW-DF2": -0.32, "RPBE-D3": -0.32, "HSE06-D3": -0.28, "ωB97M-V": -0.34}, {"member": "H2O", "note": "0.6 per nm²; hydrogen-bonded; its class is unchecked against measurements", "r²SCAN+rVV10": -0.4, "rev-vdW-DF2": -0.31, "RPBE-D3": -0.34, "HSE06-D3": -0.33, "ωB97M-V": -0.37}], "agreement": {"margin": 0.05, "all methods": {"on_each_member's_sign": {"agree": 3, "disagree": 0}, "on_each_pair's_order": {"agree": 2, "disagree": 0, "too_close_to_tell": 1}}, "rev-vdW-DF2 against r²SCAN+rVV10": {"on_each_member's_sign": {"agree": 3, "disagree": 0}, "on_each_pair's_order": {"agree": 2, "disagree": 0, "too_close_to_tell": 1}, "mean_difference": 0.05, "mean_absolute_difference_as_percent_of_the_mean_size": 15.2, "mean_absolute_difference_in_changes_between_members_as_percent_of_their_mean_size": 47.4}, "RPBE-D3 against r²SCAN+rVV10": {"on_each_member's_sign": {"agree": 3, "disagree": 0}, "on_each_pair's_order": {"agree": 2, "disagree": 0, "too_close_to_tell": 1}, "mean_difference": 0.0633, "mean_absolute_difference_as_percent_of_the_mean_size": 19.2, "mean_absolute_difference_in_changes_between_members_as_percent_of_their_mean_size": 5.3}, "HSE06-D3 against r²SCAN+rVV10": {"on_each_member's_sign": {"agree": 3, "disagree": 0}, "on_each_pair's_order": {"agree": 2, "disagree": 0, "too_close_to_tell": 1}, "mean_difference": 0.1, "mean_absolute_difference_as_percent_of_the_mean_size": 30.3, "mean_absolute_difference_in_changes_between_members_as_percent_of_their_mean_size": 31.6}, "ωB97M-V against r²SCAN+rVV10": {"on_each_member's_sign": {"agree": 3, "disagree": 0}, "on_each_pair's_order": {"agree": 2, "disagree": 0, "too_close_to_tell": 1}, "mean_difference": 0.0467, "mean_absolute_difference_as_percent_of_the_mean_size": 14.1, "mean_absolute_difference_in_changes_between_members_as_percent_of_their_mean_size": 21.1}}}]}